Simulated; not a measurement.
{"formula": "AcOsAl4Si2", "space_group": "P4/mmm", "property": "orbital make-up of the electronic states", "method": {"name": "r²SCAN, with Löwdin's projections of the states", "program": "our DFT code", "known_error": "In our tests on 61 crystals, our DFT code and VASP agreed within 0.05 eV on a centre and 1 point on a share nine times in ten, but another choice of orbitals often changes a share by 10 to 60% of itself, and typically moves a centre by 0.1 eV, or by 0.3 for an early metal's d and 0.7 for a metal's p."}, "notes": ["Our DFT code projects the states on free atoms' orbitals, made orthogonal by Löwdin's method, and our own script averages over energy, so counts and shares are approximate.", "A shell's centre is the mean energy of the middle 80% of its filled states, over all its element's atoms, and its marks are the means around their 10% and 90% points. Its count includes its share of the bonds, so a formally empty shell has one too.", "Energies are from the Fermi level, and states are counted down to −12 eV, or −17 for Ac 6d, Al 3p and Si 3p. A shell may have gaps between its marks, so its centre is a mean and needn't be a level. Weight in a distant band can pull a mark far out, and the centre too.", "Densities of states are of both spins, and are converged to about 5%, except beside narrow peaks and in dips. Those at the Fermi level are averaged over about 0.1 eV, so beside a steep edge they take in its tail.", "The rest of the states lies in shells that aren't named, such as most elements' outer s, or in no orbital, as between the atoms. Most metals' empty p shells aren't projected on, so their neighbours' counts and shares take in part of that weight.", "The d shell of Ac is wide enough to take in part of the neighbours' states, so its weight in the filled states and at the Fermi level can be too high.", "The f shell of Ac is empty in the free atom, so its count is mixed in from other states, and its weight in the filled states and at the Fermi level depends much on the projection.", "These states are calculated without spin–orbit coupling, which would split Os 5d."], "values": {"filled_shells": {"Ac 6d": {"electrons_per_atom": 2.3, "centre_eV": -3.58, "lower_mark_eV": -9.0, "upper_mark_eV": -0.9}, "Ac 5f": {"electrons_per_atom": 0.6, "centre_eV": -3.19, "lower_mark_eV": -7.9, "upper_mark_eV": -0.4}, "Os 5d": {"electrons_per_atom": 7.5, "centre_eV": -2.55, "lower_mark_eV": -4.7, "upper_mark_eV": -1.1}, "Al 3p": {"electrons_per_atom": 1.9, "centre_eV": -4.08, "lower_mark_eV": -8.8, "upper_mark_eV": -1.1}, "Si 3p": {"electrons_per_atom": 2.9, "centre_eV": -3.61, "lower_mark_eV": -8.0, "upper_mark_eV": -1.1}}, "states_at_the_fermi_level_per_eV_per_atom": 0.35, "mean_states_per_eV_per_atom_in_ranges_from_the_fermi_level": {"−1.5 to 0 eV": 0.39, "−0.3 to 0 eV": 0.24, "0 to 0.3 eV": 0.44, "0 to 1.5 eV": 0.33}, "shares_at_the_fermi_level_percent": {"Al 3p": 40, "Si 3p": 14, "Os 5d": 12, "Ac 6d": 9, "Ac 5f": 7, "the rest": 18}, "states_at_the_fermi_level_per_eV_per_atom_of_its_element": {"Ac 6d": 0.26, "Ac 5f": 0.19, "Os 5d": 0.34, "Al 3p": 0.28, "Si 3p": 0.19}}, "structure": {"cell": {"a": 4.28, "c": 8.295}, "sites": [["Ac", "1a", 0, 0, 0], ["Os", "1b", 0, 0, 0.5], ["Al", "4i", 0, 0.5, 0.3384], ["Si", "2h", 0.5, 0.5, 0.1433]], "relaxed_in": "r²SCAN", "starting_structure": "a guess, made by putting other elements into another crystal's structure, and relaxing or resizing it with learned potentials"}, "ground_state": {"method": "r²SCAN", "program": "our DFT code", "energy_above_hull_meV_per_atom": 6, "magnetic_order": "none"}, "notes_on_the_results": {"notes": ["Within 1.5 eV of the Fermi level the density of states, per eV and atom and averaged over about 0.1 eV, is highest (0.54) at the lower end of that range. Within 1.5 eV of the Fermi level it is lowest (0.16) at +0.45 eV."]}, "run_times": {"this_property": ["Our DFT code, r²SCAN single point with density of states (8 atoms, 320 k-points, 1,800-point k-mesh for the density of states): 17 s on 4 vCPUs (AMD EPYC)."]}}